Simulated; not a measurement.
{"formula": "Ra4CmIr3O12", "space_group": "C2/m", "property": "Bader charges", "method": {"name": "r²SCAN, with Bader's analysis of the density", "program": "our DFT code", "known_error": "In our tests on over 100 crystals, our DFT code's and VASP's mean charges of an element differed by 0.01 e in the median, and by about 0.3 e at most, in perchlorates, where our DFT code's match a calculation with all the electrons."}, "notes": ["Sites are numbered by element in the order of the structure's list, and are given only where an element's atoms differ by 0.05 e or more.", "A Bader charge is not an oxidation state: in a salt it's usually smaller, and in an alloy it also counts how the atoms share the space.", "Our own script averages the atoms' charges, and gives any maximum of the density on a bond between two like atoms of a non-metal or metalloid to those atoms.", "Electrons between the atoms, as in an electride, count as an atom's unless the density has a maximum there.", "The values leave out spin–orbit coupling.", "The remaining notes are on the crystal's structure and ground state.", "Nearly all the compounds of Cm and Ra from which the hull is built are copies of like elements' compounds, so a missing competing phase is likelier than usual.", "The ground state's band edges weren't searched for again with spin–orbit coupling, so its gap with that may be too wide. The ground state's two gaps alone don't show whether spin–orbit coupling has inverted the bands.", "Without a U, r²SCAN can turn an insulating oxide or halide with moments into a metal.", "The magnetic orders were compared without spin–orbit coupling, which is strong on Ir, and can change which is lowest.", "r²SCAN can give a metal moments that are too large, or that the real one lacks, and can choose the wrong order."], "values": {"mean_charges_e": {"Ra": 1.66, "Cm": 2.09, "Ir": 1.72, "O": -1.16}, "charges_of_unlike_sites_e": {"Ir1": 1.59, "Ir2": 1.79, "O1": -1.19, "O2": -1.11, "O3": -1.2, "O4": -1.12}, "mean_basin_volumes_Å3": {"Ra": 25.9, "Cm": 15.8, "Ir": 11.5, "O": 12.9}}, "structure": {"cell": {"a": 10.371, "b": 6.034, "c": 10.479, "beta": 109.45}, "sites": [["Ra", "4i", 0.1293, 0, 0.3896], ["Ra", "4i", 0.2856, 0, 0.8557], ["Cm", "2a", 0, 0, 0], ["Ir", "2d", 0, 0.5, 0.5], ["Ir", "4i", 0.4146, 0, 0.2431], ["O", "4i", 0.2226, 0, 0.1326], ["O", "4i", 0.3888, 0, 0.6269], ["O", "8j", 0.0455, 0.2668, 0.8685], ["O", "8j", 0.1171, 0.2671, 0.6267]], "relaxed_in": "r²SCAN", "starting_structure": "a guess, made by putting other elements into another crystal's structure, with its cell estimated from like compounds, by learned potentials and a fit to DFT's volumes"}, "ground_state": {"method": "r²SCAN", "program": "our DFT code", "energy_above_hull_meV_per_atom": 0, "magnetic_order": "antiferromagnetic"}, "notes_on_the_results": {"notes": ["The remaining notes are on the crystal's structure and ground state.", "The crystal's structure is within 0.1 Å of space group R-3m.", "The ground state's Fermi level lies about 0.3 eV below a gap of about 0.3 eV, with 4 holes between them for every 40 atoms."]}, "run_times": {"this_property": ["Our DFT code, r²SCAN single point with Bader charges (40 atoms, 162 k-points, spin-polarised): 4.0 min on 16 vCPUs (Intel Xeon)."]}}